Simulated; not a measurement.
{"material": "amorphous Si₅₇Sr₂₆Mg₁₇ oxide", "family": "silicate, aluminate and oxynitride glasses", "design": {"Al": 0, "Mg": 17, "Sr": 26, "La": 0, "Y": 0, "Sc": 0, "Ta": 0, "Ti": 0, "nitrogen": 0}, "nominal_atomic_percent": {"Si": 22.18, "Sr": 10.12, "Mg": 6.62, "O": 61.09}, "method": "One small cell of this glass, which a learned potential quenched from the melt. r²SCAN in the DFT code relaxed the atoms without spin, in a cell whose volume the potential had set, and HSE06 was run on the result. A gap lies between a cell's highest filled and lowest empty levels at Γ, so tail and defect states count. The formation energy is from the elements' crystals and O₂ and N₂ molecules, with no correction. The quench is many orders of magnitude faster than any real melt's, and the glass has no hydrogen or pores, so a deposited film may be denser or lighter. This composition may crystallise or unmix when it is really melted.", "check_against_measurements": "None of these values has been checked against measurements.", "atoms_in_the_cell": {"Mg": 5, "O": 49, "Si": 18, "Sr": 8}, "shows_crystalline_order": false, "formation_energy_ev_per_atom": -3.062, "r2scan_gap_ev": 4.705, "hse06_gap_ev": 5.799, "relaxation": {"converged": true, "steps": 8, "energy_change_ev": -0.101, "largest_force_left_ev_per_angstrom": 0.06}, "structure_from_the_learned_potential": {"cubic_cell_side_angstrom": 10.477, "positions_angstrom": {"Mg": [[9.142, 6.048, 2.096], [8.449, 8.808, 2.29], [8.099, 1.067, 3.875], [6.468, 10.461, 0.948], [10.337, 10.333, 7.453]], "O": [[6.093, 9.718, 6.357], [7.074, 3.303, 0.683], [7.988, 7.034, 3.363], [0.247, 3.158, 2.833], [4.3, 7.512, 0.929], [5.426, 7.487, 9.051], [7.562, 9.651, 4.12], [7.446, 4.347, 8.756], [2.681, 4.279, 9.901], [10.098, 7.782, 1.882], [1.911, 1.08, 2.869], [5.718, 0.531, 9.654], [9.768, 5.341, 3.829], [9.472, 0.725, 9.019], [7.886, 5.167, 5.505], [8.462, 10.288, 0.91], [0.925, 1.035, 6.289], [1.697, 3.086, 7.824], [2.12, 8.739, 1.813], [3.858, 9.969, 5.024], [7.437, 7.587, 5.756], [1.404, 6.965, 0.028], [6.732, 8.321, 1.018], [2.028, 7.073, 5.354], [9.891, 0.626, 3.338], [4.62, 9.909, 1.994], [0.453, 3.582, 5.523], [4.022, 6.401, 3.723], [0.982, 8.784, 6.946], [4.324, 3.525, 7.86], [7.885, 2.385, 5.336], [1.932, 4.918, 3.794], [4.831, 3.343, 2.169], [5.735, 3.904, 5.589], [0.337, 9.439, 10.417], [6.645, 1.441, 2.495], [7.178, 3.921, 3.28], [2.93, 2.649, 5.541], [8.84, 5.252, 0.39], [3.939, 10.199, 7.742], [5.028, 1.643, 6.23], [0.086, 1.453, 0.872], [6.217, 5.737, 0.345], [3.411, 9.642, 10.135], [3.299, 1.683, 9.428], [3.621, 5.003, 5.99], [8.634, 10.038, 6.561], [9.884, 7.213, 5.51], [0.924, 6.251, 7.618]], "Si": [[4.184, 0.343, 9.256], [1.451, 2.53, 6.29], [0.436, 1.548, 2.477], [7.231, 3.774, 4.912], [8.572, 6.519, 4.806], [3.031, 3.169, 8.822], [2.952, 5.839, 4.758], [0.744, 7.268, 6.418], [9.769, 0.257, 0.059], [3.596, 9.013, 1.16], [7.424, 4.67, 10.329], [4.294, 3.352, 6.212], [4.666, 0.042, 6.289], [6.393, 3.021, 2.125], [0.451, 4.231, 4.031], [5.8, 7.328, 0.128], [0.818, 8.183, 0.883], [7.545, 9.244, 5.724]], "Sr": [[3.448, 5.181, 1.562], [4.107, 1.403, 3.433], [2.817, 7.73, 8.581], [0.35, 4.908, 9.401], [7.417, 1.603, 7.862], [5.571, 8.144, 3.594], [1.38, 9.74, 4.505], [6.193, 5.846, 7.338]]}}, "structure_relaxed_by_dft": {"cubic_cell_side_angstrom": 10.477, "positions_angstrom": {"Mg": [[9.214, 6.089, 2.163], [8.487, 8.874, 2.325], [8.112, 1.083, 3.87], [6.501, 0.014, 0.917], [10.367, 10.297, 7.419]], "O": [[6.157, 9.815, 6.426], [7.104, 3.347, 0.673], [8.002, 7.039, 3.382], [0.165, 3.113, 2.843], [4.289, 7.536, 0.924], [5.442, 7.482, 9.059], [7.506, 9.666, 4.106], [7.504, 4.521, 8.807], [2.651, 4.26, 9.905], [10.14, 7.839, 1.971], [1.9, 1.096, 2.89], [5.721, 0.524, 9.631], [9.789, 5.338, 3.879], [9.515, 0.693, 8.988], [7.856, 5.161, 5.517], [8.483, 10.285, 0.873], [0.928, 1.013, 6.263], [1.68, 3.059, 7.817], [2.14, 8.771, 1.814], [3.918, 9.984, 5.027], [7.374, 7.603, 5.747], [1.391, 6.926, 0.088], [6.722, 8.353, 1.034], [1.948, 7.008, 5.296], [9.882, 0.549, 3.301], [4.632, 9.927, 1.989], [0.46, 3.537, 5.51], [3.984, 6.385, 3.715], [1.012, 8.747, 6.93], [4.298, 3.566, 7.861], [7.855, 2.393, 5.339], [1.934, 4.833, 3.756], [4.845, 3.36, 2.146], [5.686, 3.92, 5.536], [0.343, 9.393, 10.408], [6.669, 1.462, 2.464], [7.177, 3.922, 3.278], [2.943, 2.611, 5.541], [8.869, 5.319, 0.465], [3.94, 10.188, 7.733], [5.046, 1.669, 6.299], [0.116, 1.416, 0.86], [6.224, 5.785, 0.426], [3.401, 9.662, 10.131], [3.313, 1.691, 9.411], [3.559, 4.983, 5.971], [8.691, 10.004, 6.492], [9.817, 7.214, 5.581], [0.924, 6.235, 7.627]], "Si": [[4.185, 0.342, 9.237], [1.463, 2.5, 6.278], [0.418, 1.512, 2.471], [7.196, 3.777, 4.901], [8.532, 6.523, 4.842], [3.008, 3.171, 8.815], [2.908, 5.796, 4.724], [0.731, 7.234, 6.418], [9.796, 0.235, 0.033], [3.604, 9.044, 1.155], [7.454, 4.754, 10.391], [4.282, 3.356, 6.216], [4.69, 0.069, 6.306], [6.407, 3.037, 2.104], [0.433, 4.189, 4.025], [5.802, 7.357, 0.14], [0.833, 8.181, 0.92], [7.537, 9.255, 5.705]], "Sr": [[3.444, 5.187, 1.539], [4.113, 1.425, 3.398], [2.763, 7.719, 8.612], [0.281, 4.887, 9.397], [7.417, 1.443, 7.792], [5.581, 8.076, 3.509], [1.418, 9.736, 4.487], [6.19, 5.871, 7.366]]}}, "run_times": ["a learned potential's quench at 7 K/ps in LAMMPS, 4 melts to a run, 4 runs (401 atoms): 4,069 to 4,183 s each on 4 vCPUs (AMD EPYC).", "a learned potential's quench of 6 small cells in LAMMPS (80 atoms): 254 s on 4 vCPUs (AMD EPYC).", "r²SCAN relaxation, 6 runs (79 to 80 atoms): 44 to 67 s each on 16 vCPUs (Intel Xeon).", "r²SCAN single point, 6 runs (79 to 80 atoms): 5 to 21 s each on 16 vCPUs (AMD EPYC, Intel Xeon).", "HSE06 single point, 6 runs (79 to 80 atoms): 18 to 44 s each on 16 vCPUs (Intel Xeon)."]}